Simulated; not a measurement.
{"formula": "ZrNi6In", "space_group": "P4/mmm", "property": "magnetic ground state among collinear orders", "method": {"name": "r²SCAN", "program": "dft", "known_error": "On metals of V to Ni other than oxides and halides in our tests, it told rightly whether a magnet has a net moment or is an antiferromagnet in 82 of 96, made strong magnets' net moments 14% too large on average, and gave moments to 13 of 22 that have no magnetic order. Its competing phases and elements may have used any of our builds. Put on one zero, their energies agreed within 0.13 meV per atom in nine of ten, but about one magnetic run in fifty ended in another state."}, "notes": ["The moments are spins alone, and a site's is that within a sphere whose radius is about 0.4 of its atom's shortest bond.", "A label such as Ni1 counts that element's sites, in the structure's order.", "Moments that are too large can reverse the polarisation's sign, as they do in iron.", "In our tests r²SCAN made most magnetic metals' net moments too large, a few by over half. A weak moment can be several times too large, and even a large one may not be real."], "caution": "Some of these results are doubtful; see the notes after them.", "values": {"magnetic_order": "ferromagnetic", "kind_of_order_is_decided_in_this_method": false, "net_moment_μB_per_formula_unit": 0.45, "magnetisation_T": 0.052, "site_moments_μB": {"Zr": -0.03, "Ni1": 0.06, "Ni2": 0.16, "Ni3": 0.1}, "spin_polarisation_at_fermi_level_percent": -72, "list_of_orders": [{"order": "parallel spins", "energy_meV_per_magnetic_atom": 0}, {"order": "no moments", "energy_meV_per_magnetic_atom": 1.3}]}, "structure": {"cell": {"a": 3.718, "c": 7.347}, "sites": [["Zr", "1a", 0, 0, 0], ["Ni", "1c", 0.5, 0.5, 0], ["Ni", "1d", 0.5, 0.5, 0.5], ["Ni", "4i", 0, 0.5, 0.2505], ["In", "1b", 0, 0, 0.5]], "relaxed_in": "r²SCAN", "starting_structure": "a guess, made by putting other elements into a known structure and scaling its cell"}, "ground_state": {"method": "r²SCAN", "program": "dft", "energy_above_hull_meV_per_atom": 45}, "notes_on_the_results": {"notes": ["By their coarse meshes of k-points, the list's energies can be several meV off.", "The polarisation is averaged over about 0.1 eV, and is negative since it favours the minority spin.", "The magnetic order is undecided, since the lowest states are too close to rank with confidence. One of them has no moments, and the values are for another. DFT often gives a metal weak moments that the real one lacks, so this one's may not be real.", "No state is clearly lower than this one, of those found from seven collinear starts. The list's distances and energies, per magnetic atom, are from rougher runs with fewer k-points, on the structure relaxed from parallel spins. With the full k-points, and relaxed only where that promised a gain, the best other state lies 1.9 meV per magnetic atom higher. One rougher run, whose opposed spins are slight within the atomic spheres, ended 1.8 meV per magnetic atom above parallel spins, and isn't counted among the other states. The atoms that count as magnetic here are 5/6 of the Ni."]}}